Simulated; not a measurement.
{"series": "The 180° wall on (31-40), an IDB* with a kink every 3½ cells, whose step moves those kinks, in bulk ZnO that is strained across its polar axis", "what_changes": "the biaxial strain", "about": "These values are gathered from the members' own records, and the series may have further members that aren't given here. A pair of members is compared in the methods that have both. The methods disagree on it if two put it in opposite orders, each by more than any stated margin, and it's otherwise too close to tell if one is within that margin. Signs are counted likewise. A percentage is null where the mean size is within the margin. Agreement between methods doesn't show that they're right.", "quantities": [{"quantity": "the wall's energy, in mJ/m²", "methods_and_checks": ["Plane-wave PAW DFT at 0 K in the DFT code. r²SCAN+rVV10, r²SCAN and PBEsol each have their own structures, and the LDA and HSE06 are single points on the first's, scaled to their own lattices. No directly measured wall energy was found to check these against."], "members": [{"member": "−4%", "r²SCAN+rVV10": 264.1, "r²SCAN": 237.4, "PBEsol": 227.6, "LDA": 264.5, "HSE06": 204.3}, {"member": "−3%", "r²SCAN+rVV10": 249.3, "r²SCAN": 224.3, "PBEsol": 215.4, "LDA": 250.4, "HSE06": 193.0}, {"member": "−2%", "r²SCAN+rVV10": 234.3, "r²SCAN": 211.1, "PBEsol": 203.1, "LDA": 236.3, "HSE06": 182.1}, {"member": "−1%", "r²SCAN+rVV10": 219.2, "r²SCAN": 197.6, "PBEsol": 190.8, "LDA": 221.7, "HSE06": 171.1}, {"member": "0%", "r²SCAN+rVV10": 204.5, "r²SCAN": 185.1, "PBEsol": 178.6, "LDA": 207.5, "HSE06": 161.0}, {"member": "+1%", "r²SCAN+rVV10": 189.2, "r²SCAN": 172.3, "PBEsol": 166.5, "LDA": 193.1, "HSE06": 151.0}, {"member": "+2%", "r²SCAN+rVV10": 174.3, "r²SCAN": 159.8, "PBEsol": 154.6, "LDA": 178.9, "HSE06": 141.5}, {"member": "+3%", "r²SCAN+rVV10": 159.2, "r²SCAN": 147.1, "PBEsol": 142.9, "LDA": 164.7, "HSE06": 132.4}, {"member": "+4%", "r²SCAN+rVV10": 143.5, "r²SCAN": 134.3, "PBEsol": 131.1, "LDA": 150.2, "HSE06": 123.7}, {"member": "+5%", "r²SCAN+rVV10": 125.2, "r²SCAN": 120.2, "PBEsol": 118.3, "LDA": 134.3, "HSE06": 114.6}], "agreement": {"margin": 2.0, "all methods": {"on_each_member's_sign": {"agree": 10, "disagree": 0}, "on_each_pair's_order": {"agree": 45, "disagree": 0}}, "r²SCAN against r²SCAN+rVV10": {"on_each_member's_sign": {"agree": 10, "disagree": 0}, "on_each_pair's_order": {"agree": 45, "disagree": 0}, "mean_difference": -17.4, "mean_absolute_difference_as_percent_of_the_mean_size": 8.8, "mean_absolute_difference_in_changes_between_members_as_percent_of_their_mean_size": 15.3}, "PBEsol against r²SCAN+rVV10": {"on_each_member's_sign": {"agree": 10, "disagree": 0}, "on_each_pair's_order": {"agree": 45, "disagree": 0}, "mean_difference": -23.4, "mean_absolute_difference_as_percent_of_the_mean_size": 11.9, "mean_absolute_difference_in_changes_between_members_as_percent_of_their_mean_size": 20.7}, "LDA against r²SCAN+rVV10": {"on_each_member's_sign": {"agree": 10, "disagree": 0}, "on_each_pair's_order": {"agree": 45, "disagree": 0}, "mean_difference": 3.88, "mean_absolute_difference_as_percent_of_the_mean_size": 2.0, "mean_absolute_difference_in_changes_between_members_as_percent_of_their_mean_size": 5.7}, "HSE06 against r²SCAN+rVV10": {"on_each_member's_sign": {"agree": 10, "disagree": 0}, "on_each_pair's_order": {"agree": 45, "disagree": 0}, "mean_difference": -38.8, "mean_absolute_difference_as_percent_of_the_mean_size": 19.8, "mean_absolute_difference_in_changes_between_members_as_percent_of_their_mean_size": 34.8}}}, {"quantity": "the barrier to one step of the whole wall, in mJ/m²", "methods_and_checks": ["Plane-wave PAW DFT at 0 K in the DFT code. r²SCAN+rVV10, r²SCAN and PBEsol each have their own structures, and the LDA and HSE06 are single points on the first's, scaled to their own lattices. These barriers are for a periodic cell, and none has been checked against a measurement. In AlN eight defects' effects on one changed by 100% of their mean size, on average, in a cell of twice the area."], "members": [{"member": "−4%", "r²SCAN+rVV10": 111.4, "r²SCAN": 107.9, "PBEsol": 106.6, "LDA": 118.8, "HSE06": 106.2}, {"member": "−3%", "r²SCAN+rVV10": 98.3, "r²SCAN": 95.5, "PBEsol": 94.4, "LDA": 105.2, "HSE06": 94.0}, {"member": "−2%", "r²SCAN+rVV10": 86.2, "r²SCAN": 83.9, "PBEsol": 83.1, "LDA": 92.7, "HSE06": 83.0}, {"member": "−1%", "r²SCAN+rVV10": 75.2, "r²SCAN": 73.6, "PBEsol": 72.9, "LDA": 81.2, "HSE06": 73.1}, {"member": "0%", "r²SCAN+rVV10": 65.0, "r²SCAN": 64.1, "PBEsol": 63.6, "LDA": 70.6, "HSE06": 64.2}, {"member": "+1%", "r²SCAN+rVV10": 55.7, "r²SCAN": 55.3, "PBEsol": 55.1, "LDA": 61.0, "HSE06": 56.1}, {"member": "+2%", "r²SCAN+rVV10": 47.1, "r²SCAN": 47.3, "PBEsol": 47.3, "LDA": 52.0, "HSE06": 48.6}, {"member": "+3%", "r²SCAN+rVV10": 38.9, "r²SCAN": 39.9, "PBEsol": 40.0, "LDA": 43.5, "HSE06": 41.8}, {"member": "+4%", "r²SCAN+rVV10": 31.2, "r²SCAN": 32.5, "PBEsol": 32.9, "LDA": 35.8, "HSE06": 35.2}, {"member": "+5%", "r²SCAN+rVV10": 22.4, "r²SCAN": 24.9, "PBEsol": 25.7, "LDA": 26.7, "HSE06": 27.3}], "agreement": {"margin": 2.0, "all methods": {"on_each_member's_sign": {"agree": 10, "disagree": 0}, "on_each_pair's_order": {"agree": 45, "disagree": 0}}, "r²SCAN against r²SCAN+rVV10": {"on_each_member's_sign": {"agree": 10, "disagree": 0}, "on_each_pair's_order": {"agree": 45, "disagree": 0}, "mean_difference": -0.65, "mean_absolute_difference_as_percent_of_the_mean_size": 2.6, "mean_absolute_difference_in_changes_between_members_as_percent_of_their_mean_size": 6.6}, "PBEsol against r²SCAN+rVV10": {"on_each_member's_sign": {"agree": 10, "disagree": 0}, "on_each_pair's_order": {"agree": 45, "disagree": 0}, "mean_difference": -0.98, "mean_absolute_difference_as_percent_of_the_mean_size": 3.5, "mean_absolute_difference_in_changes_between_members_as_percent_of_their_mean_size": 8.8}, "LDA against r²SCAN+rVV10": {"on_each_member's_sign": {"agree": 10, "disagree": 0}, "on_each_pair's_order": {"agree": 45, "disagree": 0}, "mean_difference": 5.61, "mean_absolute_difference_as_percent_of_the_mean_size": 8.9, "mean_absolute_difference_in_changes_between_members_as_percent_of_their_mean_size": 3.6}, "HSE06 against r²SCAN+rVV10": {"on_each_member's_sign": {"agree": 10, "disagree": 0}, "on_each_pair's_order": {"agree": 45, "disagree": 0}, "mean_difference": -0.19, "mean_absolute_difference_as_percent_of_the_mean_size": 4.6, "mean_absolute_difference_in_changes_between_members_as_percent_of_their_mean_size": 12.0}}}]}